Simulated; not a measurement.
{"title": "Cl dissolved in ZrSi₂, between its sites and at its vacancies", "series": ["Cl in silicides, at vacancies", "Cl in silicides, between the sites", "Light impurities in ZrSi₂, at Si vacancies", "Light impurities in ZrSi₂, at Zr vacancies", "Light impurities in ZrSi₂, between the sites"], "method": "Plane-wave PAW DFT in VASP 6.6.1, in a neutral periodic cell of the ideal crystal, of fixed size, with no spin–orbit coupling. The supercells have no spin, though PBEsol tested the guest's main structures for a moment. The learned potentials PET-MAD-S 1.6 and PET-OMat-S 1.0 proposed structures and shaped the optimiser's steps, and give none of the values. r²SCAN relaxed them with quicker settings: a coarse 2×2×2 k-mesh, a smearing of 0.2 eV, a cutoff of 400 eV, and softer PAW datasets, some with fewer semicore shells. Those also gave the guest's force constants, by central differences with the host held still. Its final energies are single points at 500 eV, with the recommended or harder datasets, on a 4×4×4 mesh in the coarse mesh's density (Harris's energy), extrapolated from a smearing of 0.1 eV to none. For those each structure was given any symmetry that it had within 0.1 Å, and stretched to those datasets' lattice, which was relaxed at 800 eV. r²SCAN+rVV10, PBEsol and RPBE gave single points at those structures on the coarse mesh, stretched to each one's own lattice (for r²SCAN+rVV10 only to first order, by the pressure), and take r²SCAN's correction for the mesh and its force constants. Each relaxed its own gases and elements.", "search": "Each potential relaxed the guest from starts all over the crystal and within 2.8 Å of each vacancy, and shook the lowest forms. Forms with a neighbour of another element in the vacancy, and the guest at that neighbour's site, were also sought. r²SCAN screened the unlike low ones by single points, and relaxed the likeliest. A lower form can be missed, and the guest meets no other defect or guest. Twenty random cases were searched again, harder and from another seed but with the same potentials. They gave no lower interstitial, and one trap that was 0.04 eV lower. ", "definitions": "A solution energy is that of putting one guest atom in the crystal, in the lowest form found, and is positive where that costs energy. It's static unless it has the zero-point energies, of the guest and the gas alone. At a vacancy the guest may take the empty site or lie beside it, and the removed atom joins its own pure element (diamond-cubic Si; hexagonal close-packed Zr), so those energies are lower in a crystal that is poor in that element, and the sites are not for one equilibrium. A binding energy is that gained when an interstitial guest meets a vacancy that is already there. A solubility is the guests per host atom in equilibrium with 1 bar of each named gas, for an ideal gas and guests that don't meet. Above about −2 it only says how far the guest's activity must fall for the solution to be dilute, and any compound that the guest forms with the host would cap it. Values at a temperature count the guest's own harmonic vibrations and its equivalent places, but not the host's vibrations, expansion, melting or changes of phase, which can be worth a decade or two. A relaxation volume is the defect's swelling of the crystal at a fixed shape: the rise in the cell's pressure times its volume, over the bulk modulus for an even scaling of the perfect crystal. A free crystal's can differ much where the crystal is anisotropic or its atoms shift under pressure, and a small one even in sign. The strain energy is roughly what the even swelling would release, and hasn't been taken off.", "known_errors": "We found no sound measurement for this sort of guest and host, so these values are unchecked. In tests, a still finer mesh moved solution and binding energies by up to 0.07 eV (6%) in eight cases, harder datasets at 600 eV by up to 0.04 eV (1%) in six, and a self-consistent density moved five solution energies by up to 0.03 eV (1%). Seventeen metals' vacancies were within 3% of a second program's. The fine mesh's own correction can be 0.6 eV (20 to 60%), so the other methods, which borrow it, aren't wholly independent. The cell's size wasn't tested. Relaxation volumes come from the coarse mesh, and were up to 12% off for five interstitials, and probably about 20% for copper's vacancy, though one doubtful test gave 50%.", "host": {"name": "ZrSi₂", "structure": "ZrSi₂ type (C49)", "space_group": "Cmcm (63)", "r²SCAN lattice constants, Å": [3.688, 14.867, 3.666], "r²SCAN bulk modulus, under a uniform stretch with no relaxation, GPa": 136, "supercell": "120 sites, about 14 Å or more from their images", "formation energy, eV per atom": {"r²SCAN": -0.66, "r²SCAN+rVV10": -0.68, "PBEsol": -0.76, "RPBE": -0.63}, "r²SCAN mean Bader charges, e": {"Zr": 1.41, "Si": -0.71}}, "forms": {"as an interstitial": {"solution energy, eV": {"from Cl₂ gas": {"static": {"r²SCAN": 3.82, "r²SCAN+rVV10": 3.71, "PBEsol": 3.86, "RPBE": 4.09}, "with zero-point energies": {"r²SCAN": 3.84, "r²SCAN+rVV10": 3.73, "PBEsol": 3.88, "RPBE": 4.12}}, "from HCl, leaving H₂": {"static": {"r²SCAN": 4.79, "r²SCAN+rVV10": 4.67, "PBEsol": 4.79, "RPBE": 5.0}, "with zero-point energies": {"r²SCAN": 4.78, "r²SCAN+rVV10": 4.67, "PBEsol": 4.79, "RPBE": 5.0}}}, "agreement": "r²SCAN, r²SCAN+rVV10, PBEsol and RPBE put the static solution energy from Cl₂ gas from 3.71 to 4.09 eV, a spread of 10% of r²SCAN's value.", "log₁₀ of the solubility in this form": {"under Cl₂": {"100 °C": {"r²SCAN": -56.3, "r²SCAN+rVV10": -54.8, "PBEsol": -56.8, "RPBE": -60.1}, "400 °C": {"r²SCAN": -33.1, "r²SCAN+rVV10": -32.3, "PBEsol": -33.4, "RPBE": -35.2}, "800 °C": {"r²SCAN": -22.2, "r²SCAN+rVV10": -21.7, "PBEsol": -22.4, "RPBE": -23.6}}, "under HCl and H₂": {"100 °C": {"r²SCAN": -69.6, "r²SCAN+rVV10": -68.0, "PBEsol": -69.6, "RPBE": -72.5}, "400 °C": {"r²SCAN": -40.7, "r²SCAN+rVV10": -39.8, "PBEsol": -40.6, "RPBE": -42.3}, "800 °C": {"r²SCAN": -27.1, "r²SCAN+rVV10": -26.6, "PBEsol": -27.1, "RPBE": -28.1}}}, "r²SCAN's lowest form": {"form": "The guest is on a site of Si, 0.61 Å from its centre. An atom of Si (2.6 Å from the guest) lies off the sites, or shares one.", "guest's nearest atoms' distances, Å": {"Zr": [2.44, 2.6], "Si": [2.59, 2.73, 2.73, 3.05, 3.05, 3.07, 3.07]}, "guest's Bader charge, e": -0.8, "guest's Bader volume, Å³": 17.6, "quanta of the guest's vibrations, meV": [19, 22, 43], "relaxation volume, Å³": 23.5, "strain energy of the fixed cell, eV": 0.12, "atoms around the guest (x y z from it, Å)": "Zr -1.77 1.68 0.00; Si 2.12 -1.49 0.00; Zr 2.15 1.46 0.00; Si -1.79 -0.57 -1.98; Si -1.79 -0.57 1.98; Si 0.23 2.42 -1.84; Si 0.23 2.42 1.84; Si 2.13 -0.58 -2.13; Si 2.13 -0.58 2.13; Zr 0.29 -2.74 -1.87; Zr 0.29 -2.74 1.87; Si -3.43 -0.55 0.00"}, "other low forms": [{"static energy over that form, eV": {"r²SCAN": 0.03, "r²SCAN+rVV10": 0.03, "PBEsol": 0.02, "RPBE": 0.04}, "in r²SCAN": {"form": "The guest is on a site of Si, 0.58 Å from its centre. An atom of Si (2.6 Å from the guest) lies off the sites, or shares one.", "guest's nearest atoms' distances, Å": {"Zr": [2.45, 2.62], "Si": [2.57, 2.7, 2.7, 3.07, 3.07, 3.11, 3.11]}, "guest's Bader charge, e": -0.8, "guest's Bader volume, Å³": 17.6, "quanta of the guest's vibrations, meV": [18, 21, 42], "relaxation volume, Å³": 23.3, "strain energy of the fixed cell, eV": 0.11, "atoms around the guest (x y z from it, Å)": "Zr 0.00 1.74 -1.72; Si 0.00 -1.42 2.15; Zr 0.00 1.53 2.12; Si 2.01 -0.50 -1.74; Si -2.01 -0.50 -1.74; Si 2.15 -0.52 2.14; Si -2.15 -0.52 2.14; Si 1.84 2.49 0.24; Si -1.84 2.49 0.24; Zr 1.87 -2.68 0.31; Zr -1.87 -2.68 0.31; Si 0.00 -0.51 -3.39"}}]}, "at the Si vacancy": {"site": "Si has 2 kinds of site, and its lowest vacancy found is on the Wyckoff site 4c alone, and on another site 4c with the guest, so the binding energy includes that move.", "lone vacancy's formation energy, eV": {"r²SCAN": 0.84, "r²SCAN+rVV10": 0.94, "PBEsol": 1.29, "RPBE": 0.91}, "solution energy, with the making of the vacancy, eV": {"from Cl₂ gas": {"static": {"r²SCAN": 1.05, "r²SCAN+rVV10": 0.96, "PBEsol": 1.34, "RPBE": 1.52}, "with zero-point energies": {"r²SCAN": 1.07, "r²SCAN+rVV10": 0.97, "PBEsol": 1.35, "RPBE": 1.53}}, "from HCl, leaving H₂": {"static": {"r²SCAN": 2.03, "r²SCAN+rVV10": 1.93, "PBEsol": 2.28, "RPBE": 2.43}, "with zero-point energies": {"r²SCAN": 2.01, "r²SCAN+rVV10": 1.91, "PBEsol": 2.26, "RPBE": 2.41}}}, "binding energy, eV": {"static": {"r²SCAN": 3.61, "r²SCAN+rVV10": 3.69, "PBEsol": 3.8, "RPBE": 3.49}, "with zero-point energies": {"r²SCAN": 3.62, "r²SCAN+rVV10": 3.7, "PBEsol": 3.81, "RPBE": 3.5}}, "agreement": "r²SCAN, r²SCAN+rVV10, PBEsol and RPBE put the static binding energy from 3.49 to 3.80 eV, a spread of 9% of r²SCAN's value.", "log₁₀ of the vacancies per host atom that would trap half of the guests": {"100 °C": {"r²SCAN": -49.1, "r²SCAN+rVV10": -50.2, "PBEsol": -51.7, "RPBE": -47.4}, "400 °C": {"r²SCAN": -27.3, "r²SCAN+rVV10": -27.9, "PBEsol": -28.7, "RPBE": -26.4}, "800 °C": {"r²SCAN": -17.2, "r²SCAN+rVV10": -17.5, "PBEsol": -18.1, "RPBE": -16.6}}, "in r²SCAN": {"form": "The guest is on a site of Si, 0.03 Å from its centre.", "guest's nearest atoms' distances, Å": {"Si": [2.82, 2.82, 2.82, 2.82, 3.43, 3.43, 3.47, 3.47, 3.65, 3.65], "Zr": [2.82, 2.82, 2.85, 2.85]}, "guest's Bader charge, e": -0.76, "guest's Bader volume, Å³": 18.8, "quanta of the guest's vibrations, meV": [17, 23, 24], "relaxation volume, Å³": 8.7, "strain energy of the fixed cell, eV": 0.02, "atoms around the guest (x y z from it, Å)": "Si -2.01 -0.03 -1.98; Si -2.01 -0.03 1.98; Si 2.01 -0.03 -1.98; Si 2.01 -0.03 1.98; Zr 1.90 2.08 0.00; Zr -1.90 2.08 0.00; Zr 0.00 -2.14 -1.88; Zr 0.00 -2.14 1.88; Si 0.00 2.90 1.83; Si 0.00 2.90 -1.83; Si 1.82 -2.95 0.00; Si -1.82 -2.95 0.00"}}, "at the Zr vacancy": {"lone vacancy's formation energy, eV": {"r²SCAN": 3.66, "r²SCAN+rVV10": 3.74, "PBEsol": 3.68, "RPBE": 3.37}, "solution energy, with the making of the vacancy, eV": {"from Cl₂ gas": {"static": {"r²SCAN": 5.22, "r²SCAN+rVV10": 5.14, "PBEsol": 5.26, "RPBE": 5.26}, "with zero-point energies": {"r²SCAN": 5.23, "r²SCAN+rVV10": 5.16, "PBEsol": 5.28, "RPBE": 5.28}}, "from HCl, leaving H₂": {"static": {"r²SCAN": 6.19, "r²SCAN+rVV10": 6.11, "PBEsol": 6.19, "RPBE": 6.17}, "with zero-point energies": {"r²SCAN": 6.18, "r²SCAN+rVV10": 6.09, "PBEsol": 6.18, "RPBE": 6.16}}}, "binding energy, eV": {"static": {"r²SCAN": 2.26, "r²SCAN+rVV10": 2.3, "PBEsol": 2.28, "RPBE": 2.21}, "with zero-point energies": {"r²SCAN": 2.26, "r²SCAN+rVV10": 2.31, "PBEsol": 2.29, "RPBE": 2.21}}, "agreement": "r²SCAN, r²SCAN+rVV10, PBEsol and RPBE put the static binding energy from 2.21 to 2.30 eV, a spread of 4% of r²SCAN's value.", "log₁₀ of the vacancies per host atom that would trap half of the guests": {"100 °C": {"r²SCAN": -31.0, "r²SCAN+rVV10": -31.6, "PBEsol": -31.2, "RPBE": -30.3}, "400 °C": {"r²SCAN": -17.3, "r²SCAN+rVV10": -17.6, "PBEsol": -17.4, "RPBE": -16.9}, "800 °C": {"r²SCAN": -11.0, "r²SCAN+rVV10": -11.2, "PBEsol": -11.0, "RPBE": -10.7}}, "in r²SCAN": {"form": "The guest is on a site of Si, 0.22 Å from its centre. Site with no atom of its own within 0.7 Å: Zr (3.0 Å from the guest). An atom of Si (3.1 Å from the guest) lies off the sites, or shares one.", "guest's nearest atoms' distances, Å": {"Zr": [2.7, 2.7, 2.87], "Si": [2.75, 2.75, 2.89, 2.89, 3.09, 3.28, 3.39]}, "guest's Bader charge, e": -0.74, "guest's Bader volume, Å³": 18.8, "quanta of the guest's vibrations, meV": [22, 24, 25], "relaxation volume, Å³": 10.4, "strain energy of the fixed cell, eV": 0.02, "atoms around the guest (x y z from it, Å)": "Zr 1.88 -1.93 0.12; Zr -1.88 -1.93 0.12; Si -2.01 0.19 -1.87; Si 2.01 0.19 -1.87; Zr 0.00 2.28 -1.74; Si -1.98 0.19 2.09; Si 1.98 0.19 2.09; Si 0.00 1.80 2.52; Si 0.00 -2.79 -1.73; Si 0.00 -2.77 1.96"}}}, "run_times": ["a perfect crystal, relaxed in r²SCAN in VASP, 4 runs (2 to 6 atoms): 74 to 1,151 s each on 32 vCPUs (AMD EPYC, Intel Xeon).", "a perfect crystal, relaxed in PBEsol in VASP, 3 runs (2 to 6 atoms): 35 to 1,003 s each on 32 vCPUs (AMD EPYC).", "a perfect crystal, relaxed in RPBE in VASP, 3 runs (2 to 6 atoms): 33 to 723 s each on 32 vCPUs (AMD EPYC, Intel Xeon).", "a perfect crystal, relaxed in r²SCAN+rVV10 in VASP, 3 runs (2 to 6 atoms): 77 to 1,486 s each on 32 vCPUs (AMD EPYC).", "a reference gas, relaxed in r²SCAN in VASP, with its vibrations, 3 runs (2 atoms): 197 to 272 s each on 16 vCPUs (AMD EPYC).", "a reference gas, relaxed in PBEsol in VASP, with its vibrations, 3 runs (2 atoms): 118 to 195 s each on 16 vCPUs (AMD EPYC).", "a reference gas, relaxed in RPBE in VASP, with its vibrations, 3 runs (2 atoms): 90 to 118 s each on 16 vCPUs (AMD EPYC).", "a reference gas, relaxed in r²SCAN+rVV10 in VASP, with its vibrations, 3 runs (2 atoms): 550 to 918 s each on 16 vCPUs (AMD EPYC).", "single points in r²SCAN and r²SCAN+rVV10 in VASP, with Bader charges by critic2, and r²SCAN's levels on the fine mesh, 13 runs (119 to 121 atoms): 3,557 to 8,833 s each on 32 vCPUs (AMD EPYC, Intel Xeon).", "a PBEsol single point in VASP, on the coarse mesh, 13 runs (119 to 121 atoms): 439 to 1,086 s each on 16 vCPUs (AMD EPYC, Intel Xeon).", "a RPBE single point in VASP, on the coarse mesh, 13 runs (119 to 121 atoms): 599 to 1,136 s each on 16 vCPUs (AMD EPYC, Intel Xeon).", "a search for forms and paths with the learned potential PET-MAD-S 1.6, which only proposes structures (121 atoms): 2,127 s on 8 vCPUs (AMD EPYC).", "a search for forms and paths with the learned potential PET-OMat-S 1.0, which only proposes structures (121 atoms): 892 s on 8 vCPUs (AMD EPYC).", "the choice of the next runs, with any further paths from the learned potential PET-MAD-S 1.6, 8 runs: 3 to 614 s each on 4 vCPUs (AMD EPYC, Intel Xeon).", "a r²SCAN single point in VASP, to screen a proposed structure, 94 runs (119 to 121 atoms): 588 to 2,044 s each on 16 vCPUs (AMD EPYC, Intel Xeon).", "a r²SCAN relaxation in VASP, with the guest's force constants, 13 runs (120 to 121 atoms): 2,439 to 9,626 s each on 32 vCPUs (AMD EPYC, Intel Xeon).", "a r²SCAN search for a saddle in VASP, with the guest's force constants and a descent to its ends, 12 runs (121 atoms): 5,050 to 16,196 s each on 32 vCPUs (AMD EPYC, Intel Xeon).", "PBEsol single points in VASP, with and without spin, 4 runs (120 to 121 atoms): 1,323 to 2,776 s each on 16 vCPUs (AMD EPYC, Intel Xeon).", "a search for single sites' forms with the learned potential PET-MAD-S 1.6, which only proposes structures, 2 runs (119 atoms): 429 to 802 s each on 4 vCPUs (AMD EPYC).", "a search for single sites' forms with the learned potential PET-OMat-S 1.0, which only proposes structures, 2 runs (119 atoms): 279 to 476 s each on 4 vCPUs (AMD EPYC).", "a r²SCAN relaxation in VASP, 2 runs (119 atoms): 895 to 1,904 s each on 32 vCPUs (AMD EPYC, Intel Xeon).", "a search for the guest's forms at a vacancy with the learned potential PET-MAD-S 1.6, which only proposes structures, 4 runs (120 atoms): 254 to 362 s each on 8 vCPUs (AMD EPYC, Intel Xeon).", "a search for the guest's forms at a vacancy with the learned potential PET-OMat-S 1.0, which only proposes structures, 2 runs (120 atoms): 111 to 214 s each on 8 vCPUs (AMD EPYC, Intel Xeon)."]}